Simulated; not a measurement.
{"formula": "FrGd2F7", "space_group": "Cmmm", "property": "Bader charges", "method": {"name": "r²SCAN, with Bader's analysis of the density", "program": "our DFT code", "known_error": "In our tests on over 100 crystals, our DFT code's and VASP's mean charges of an element differed by 0.01 e in the median, and by about 0.3 e at most, in perchlorates, where our DFT code's match a calculation with all the electrons."}, "notes": ["A Bader charge is not an oxidation state: in a salt it's usually smaller, and in an alloy it also counts how the atoms share the space.", "Our own script averages the atoms' charges, and gives any maximum of the density on a bond between two like atoms of a non-metal or metalloid to those atoms.", "The values leave out spin–orbit coupling.", "The remaining notes are on the crystal's structure and ground state.", "Nearly all the compounds of Fr from which the hull is built are copies of like elements' compounds, so a missing competing phase is likelier than usual.", "The gap of a halide in r²SCAN is typically 25 to 35% too narrow, by our tests.", "With spin–orbit coupling a gap in r²SCAN is usually too narrow, so it needn't be nearer the real one than the gap without.", "r²SCAN can choose the wrong magnetic order, or give one to a crystal that really has none."], "caution": "The crystal's structure or ground state is in some doubt; see the notes after the results.", "values": {"mean_charges_e": {"Fr": 0.95, "Gd": 2.35, "F": -0.81}, "mean_basin_volumes_Å3": {"Fr": 40.1, "Gd": 14.2, "F": 16.7}}, "structure": {"cell": {"a": 7.139, "b": 11.801, "c": 4.487}, "sites": [["Fr", "2a", 0, 0, 0], ["Gd", "4j", 0, 0.3086, 0.5], ["F", "2c", 0.5, 0, 0.5], ["F", "4i", 0, 0.2989, 0], ["F", "8q", 0.1886, 0.1494, 0.5]], "relaxed_in": "r²SCAN", "starting_structure": "a guess, made by putting other elements into another crystal's structure, with its cell estimated from like compounds, by learned potentials and a fit to DFT's volumes"}, "ground_state": {"method": "r²SCAN", "program": "our DFT code", "energy_above_hull_meV_per_atom": 0, "magnetic_order": "antiferromagnetic", "kind_of_order_is_decided_in_this_method": false}, "notes_on_the_results": {"notes": ["The remaining notes are on the crystal's structure and ground state.", "The magnetic order is undecided, since the lowest states are too close to rank with confidence.", "The gap depends on the order: in r²SCAN and on the same k-points, another state, with a net moment of 14.0 μB per formula unit, has a gap that is 0.08 eV narrower."]}, "run_times": {"this_property": ["Our DFT code, r²SCAN single point with Bader charges (20 atoms, 128 k-points, spin-polarised): 40 s on 16 vCPUs (Intel Xeon)."]}}